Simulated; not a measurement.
{"property": "local vibrational modes of a defect", "host": "Hf₀.₅Zr₀.₅O₂ in hafnia's polar orthorhombic form, with Hf and Zr in alternate (001) planes", "formula": "HfZrO4", "defect": "C on a site of O paired with W on a site of Hf", "symbol": "C_O–W_Hf", "charge": "-2", "space_group_of_the_host": "Pc", "series": ["Local modes of C on a site of O paired with another defect, in Hf₀.₅Zr₀.₅O₂ in hafnia's polar orthorhombic form, with Hf and Zr in alternate (001) planes", "Local modes of C_O–W_Hf in Hf₀.₅Zr₀.₅O₂ in hafnia's polar orthorhombic form, with Hf and Zr in alternate (001) planes, by charge", "Local modes of C_O–W_Hf(-2) across hosts"], "method": "Every value is calculated by DFT, and not measured, in the plane-wave PAW program VASP 6.6.1, and is in the meta-GGA r²SCAN unless it's under another method's name. The cell has 96 sites, on the lattice of r²SCAN in our DFT code, with one mean-value k-point, a cutoff of 500 eV and the PAW files C_GW_new, Hf_sv_GW, O_GW_new, W_sv_GW and Zr_sv_GW. Its charge has a uniform background, and its forces no correction for that. Each run began with a rough one in PBEsol, from neutral atoms, whose mismatch in charge can set off a BRMIX warning there. The form and spin that it starts from were the lowest at this charge in HSE06, in a search of many sites, shapes and spins in our DFT code, on an earlier build, in which this charge is stable for some Fermi levels. That leaves out states whose carrier spreads into the host's bands. Such a search misses a lower form in about 4% of cases. r²SCAN relaxed that start, and moved the light atom (C#1) by ±0.02 Å along three axes. The other force constants began as the perfect supercell's in r²SCAN, with guessed springs for new bonds. Those that a local mode needs were then calculated, by further moves along it, until at least 95% of it lay along calculated moves. That analysis is by our own code. To compare methods, the screened hybrid HSE06 and the GGAs PBEsol and RPBE were each set to relax the defect in that cell, and to move it there along the highest of those modes, up to three (only the highest of a degenerate set), allowing for a small change in their shape. All keep that one lattice. Each method's own would change its values. There is no dispersion term, spin–orbit coupling, temperature or zero-point expansion of the lattice.", "lab_check": "For modes of heavier atoms, r²SCAN passed a check against 45 measured lines in semiconductors, with none in an oxide. It found no mode for one. Its harmonic values of the rest were 2.0% off on average and 9% at worst, and its changes between defects in one host were 8% off, with the right sign in 269 of the 270 that were over 3%. HSE06 was about 2% off, and PBEsol and RPBE 3 to 4% too low. Over both H and heavier atoms, 45 isotope shifts were 4.6% off. Most of the measured lines were read in abstracts, reviews and tables, and no mode in a gap of the host's bands was among them.", "known_error": "In 95 defects in oxides, nitrides and other crystals with wide gaps, a cell of about twice this size changed local modes by 0.5% on average and 2.6% at most, but for one that relaxed otherwise. A 2×2×2 k-mesh changed those of about 120 defects by 0.2% on average and 3% at most. Harder PAW files at 950 eV changed 115 defects' modes by 0.5% on average and 7% at most. Moving every atom changed three defects' by at most 0.2%. A mode near a band's edge can count as local in one cell and not in another, and one can be missed if it's weakly localised, above all in a gap, or if it lies mostly on a displaced neighbour. Under 1,000 cm⁻¹ HSE06's values, which come from its forces, are now and then rough. ", "definitions": "A local mode here lies outside the perfect crystal's phonon bands (over 1% above their top, or in a gap and 2.5% clear of them), and has at least 30% of its kinetic energy on the light atoms and their neighbours. The defect's other atoms may have modes of their own, which are given apart, and only where they were calculated and lie over 2% above the bands. The point group is that of the atoms within about 3 Å of the defect, to 0.05 Å. Modes that it makes degenerate are given as one, at their mean, since the cell's shape and its k-points can split them, and can lower the point group too. Wavenumbers are harmonic unless they're called anharmonic, and are for each element's commonest isotope. Whether a mode shows in infrared absorption or Raman scattering isn't calculated. A light atom's force constants and own wavenumbers are with every other atom held, along its three principal axes, and aren't lines of a spectrum. Its quartiles are those of the wavenumbers among which its kinetic energy along that axis is shared once all atoms move. Inside the host's bands these are rough, since they rest mostly on the perfect crystal's force constants, and are no sharp lines. A small v is a vacancy.", "structure_in_r²SCAN": {"shape": "One C lies on a 4-fold site of O, with 1 W at 1.87 Å, 2 Zr at 2.19 to 2.27 Å, 1 Hf at 2.24 Å and 4 O at 2.56 to 2.73 Å. One W lies 0.38 Å from a 7-fold site of Hf, with 1 C at 1.87 Å and 5 O at 2.08 to 2.21 Å. Those two atoms are 1.87 Å apart.", "point_group": "C1", "atoms_Å": {"C#1": "0.000 0.000 0.000", "W#2": "-0.617 1.269 1.226", "Zr#3": "-1.341 -1.048 -1.375", "Hf#4": "1.635 -1.036 1.128", "Zr#5": "1.265 1.256 -1.405", "O#6": "0.237 -0.229 2.542", "O#7": "0.674 2.544 0.208", "O#8": "0.245 -0.108 -2.710", "O#9": "2.702 0.327 -0.145"}, "largest_force_left_eV/Å": 0.01}, "electrons_in_r²SCAN": {"net_spin_μB": 0, "least_gap_within_one_spin_at_the_k_point_eV": 1.32, "energies_of_other_net_spins_above_it_unrelaxed_eV": {"2 μB": 0.78}}, "top_of_the_host's_phonon_bands_in_r²SCAN": "784 cm⁻¹, from the force constants of a perfect cell of 144 sites. Those lack the long-range field of the longest longitudinal optical waves, which may lie higher, or in a gap. Without that field a gap among the optical bands can also close, and a mode in it then isn't listed.", "local_modes": [{"r²SCAN_wavenumber_cm⁻¹": 935, "degeneracy": 1, "lies": "19% above the host's phonon bands", "motion": "It mainly stretches W#2–C#1.", "shares_of_its_kinetic_energy": {"C#1": 0.9, "W#2": 0.03}, "moves_for_a_longest_of_1": {"C#1": "0.16 -0.66 -0.74", "O#6": "0.00 -0.05 0.06", "O#7": "0.06 0.07 -0.02", "O#8": "-0.02 -0.01 0.08"}, "changes_of_bonds_with_those_moves": {"C#1–W#2": 1.02, "C#1–Zr#3": -0.7, "C#1–Zr#5": -0.18, "C#1–O#6": 0.72, "C#1–O#7": 0.74, "C#1–O#8": -0.86, "C#1–O#9": -0.14}, "isotopes_in_r²SCAN": [{"change": "¹³C in place of ¹²C at C#1", "wavenumber_cm⁻¹": 903, "shift_cm⁻¹": -32.8}], "by_method_cm⁻¹": {"r²SCAN": 935, "HSE06": 953, "PBEsol": 911, "RPBE": 916}, "methods'_range_as_%_of_their_mean": 4.5}], "light_atoms_in_r²SCAN": [{"atom": "C#1", "neighbours_Å": {"W#2": 1.869, "Zr#3": 2.188, "Hf#4": 2.24, "Zr#5": 2.269, "O#6": 2.564, "O#7": 2.64, "O#8": 2.723, "O#9": 2.725}, "principal_axes": [{"axis": "-0.16 0.66 0.73", "force_constant_eV/Å²": 35.5, "own_wavenumber_cm⁻¹": 898, "quartiles_cm⁻¹": [940, 940, 940]}, {"axis": "0.90 -0.20 0.38", "force_constant_eV/Å²": 17.4, "own_wavenumber_cm⁻¹": 629, "quartiles_cm⁻¹": [600, 620, 700]}, {"axis": "0.40 0.72 -0.56", "force_constant_eV/Å²": 14.2, "own_wavenumber_cm⁻¹": 567, "quartiles_cm⁻¹": [480, 570, 620]}]}], "bonds_by_method_Å": {"C#1–W#2": {"r²SCAN": 1.869, "HSE06": 1.861, "PBEsol": 1.876, "RPBE": 1.88}}, "host_crystal": {"primitive_cell_Å": ["0.0000 5.0511 0.0000", "-0.0077 0.0000 5.0781", "5.2654 0.0000 -0.0080"], "supercell_matrices": {"96 sites": [[0, 0, 2], [1, 2, 0], [-2, 0, 1]]}}, "run_times": ["r²SCAN relaxation, force constants and local modes, in VASP, in the small cell (96 atoms): 3,904 s on 16 vCPUs (AMD EPYC).", "HSE06 relaxation and displacements, in VASP, in the small cell (96 atoms): 4,229 s on 32 vCPUs (Intel Xeon).", "PBEsol relaxation and displacements, in VASP, in the small cell (96 atoms): 990 s on 16 vCPUs (AMD EPYC).", "RPBE relaxation and displacements, in VASP, in the small cell (96 atoms): 622 s on 16 vCPUs (AMD EPYC).", "r²SCAN single point at another spin, in VASP, in the small cell (96 atoms): 424 s on 16 vCPUs (Intel Xeon)."]}